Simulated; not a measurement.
{"formula": "NaNbF6", "space_group": "R-3", "property": "effective masses", "method": {"name": "r²SCAN without spin–orbit coupling or phonons, as the bare bands' conductivity masses, averaged over each edge's carriers at 300 K", "program": "The DFT code and BoltzTraP2 26.3.1"}, "notes": ["A carrier's mass is the harmonic mean over directions.", "The distance to the next band is the least at one k-point, among the states within 0.1 eV of the edge.", "The remaining notes are on the crystal's structure and ground state.", "The gap of a halide in r²SCAN is typically 25 to 35% too narrow, by our tests."], "caution": "Some of these results are doubtful; see the notes after them.", "structure": {"cell": {"a": 5.749, "c": 14.553}, "sites": [["Na", "3a", 0, 0, 0], ["Nb", "3b", 0, 0, 0.5], ["F", "18f", 0.0296, 0.4525, 0.2422]], "relaxed_in": "r²SCAN", "starting_structure": "a guess, made by putting other elements into another crystal's structure, and relaxing or resizing it with learned potentials"}, "values": {"electron_mass_mₑ": 30, "electron_masses_by_direction_mₑ": {"in the ab plane": 33, "along c": 25}, "electron_density_of_states_mass_mₑ": 42, "effective_density_of_conduction_states_at_300_K_per_cm3": 6.7e+21, "conduction_bottom_at": "Γ", "distance_to_the_next_conduction_band_eV": 0.0, "hole_mass_mₑ": 14, "hole_masses_by_direction_mₑ": {"in the ab plane": 14, "along c": 14}, "hole_density_of_states_mass_mₑ": 27, "effective_density_of_valence_states_at_300_K_per_cm3": 3.4e+21, "valence_top_at": "Γ", "distance_to_the_next_valence_band_eV": 0.0}, "ground_state": {"method": "r²SCAN", "program": "dft", "energy_above_hull_meV_per_atom": 0, "magnetic_order": "none"}, "notes_on_the_results": {"notes": ["Two bands meet at the valence top, to within 5 meV."], "on_the_method": {"known_error": "We have no test on bands as narrow as its electrons' and holes', whose masses depend strongly on the functional, and whose real carriers often hop as small polarons."}}, "run_times": {"this_property": ["r²SCAN single point with band energies, 2 runs (8 atoms, 4×4×4 k-mesh): 6 s (bands at 60 k-points) and 6 s (bands at 65 k-points) on 4 vCPUs (AMD EPYC).", "r²SCAN single point with band energies, 3 runs (8 atoms, 4×4×4 k-mesh): from 6 s (bands at 293 k-points) to 7 s (bands at 320 k-points) on 16 vCPUs (AMD EPYC), summing to 19 s.", "BoltzTraP2, band interpolation and Boltzmann transport (8 atoms, 8 bands, 394 irreducible k-points): 6 s on 4 vCPUs (AMD EPYC).", "Together these used 6.3 vCPU-minutes."]}}